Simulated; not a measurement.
{"formula": "Ce6BO6N3", "space_group": "P2_1", "property": "magnetic ground state among collinear orders", "method": {"name": "r²SCAN", "program": "dft", "known_error": "On compounds of Ce, Yb and the actinides in our tests, it told rightly whether a magnet has a net moment or is an antiferromagnet in 29 of 41, and gave moments to 30 of 43 that have no magnetic order. Its competing phases and elements may have used any of our builds. Put on one zero, their energies agreed within 0.13 meV per atom in nine of ten, but about one magnetic run in fifty ended in another state."}, "notes": ["The moments are spins alone, and a site's is that within a sphere whose radius is about 0.4 of its atom's shortest bond.", "A label such as Ce1 counts that element's sites, in the structure's order.", "The polarisation is averaged over about 0.1 eV.", "r²SCAN leaves the 4f electron of trivalent Ce at the Fermi level, which can make an insulator a metal. A partly filled 4f shell has several states in r²SCAN, and a calculation can end in one that is up to 0.1 eV per atom above the lowest.", "Without a U, r²SCAN can turn an insulating oxide or halide with moments into a metal.", "r²SCAN can give a metal moments that are too large, or that the real one lacks, and can choose the wrong order.", "The moment on Ce is the spin alone, without the orbital moment, which opposes the spin and is usually larger."], "caution": "Some of these results are doubtful; see the notes after them.", "structure": {"cell": {"a": 3.594, "b": 10.762, "c": 12.372, "beta": 98.33}, "sites": [["Ce", "2a", 0.0455, 0, 0.0994], ["Ce", "2a", 0.1871, 0.1737, 0.3761], ["Ce", "2a", 0.1867, 0.8152, 0.3736], ["Ce", "2a", 0.2007, 0.4944, 0.3998], ["Ce", "2a", 0.4334, 0.1779, 0.8662], ["Ce", "2a", 0.4326, 0.8104, 0.8636], ["B", "2a", 0.3596, 0.4942, 0.7189], ["O", "2a", 0.0033, 0.2338, 0.0057], ["O", "2a", 0.1218, 0.638, 0.2442], ["O", "2a", 0.1231, 0.3506, 0.2466], ["O", "2a", 0.2817, 0.8337, 0.5655], ["O", "2a", 0.284, 0.1537, 0.5667], ["O", "2a", 0.4863, 0.9924, 0.9723], ["N", "2a", 0.2995, 0.494, 0.5988], ["N", "2a", 0.3888, 0.6126, 0.7791], ["N", "2a", 0.3896, 0.3765, 0.78]], "relaxed_in": "r²SCAN", "starting_structure": "a guess, made by putting other elements into another crystal's structure, and relaxing or resizing it with learned potentials"}, "values": {"magnetic_order": "ferrimagnetic", "kind_of_order_is_decided_in_this_method": false, "net_moment_μB_per_formula_unit": 3.75, "magnetisation_T": 0.18, "site_moments_μB": {"Ce1": 0.89, "Ce4": 0.86, "Ce2": 0.82, "Ce3": -0.8, "Ce5": 0.8, "Ce6": 0.79}, "spin_polarisation_at_fermi_level_percent": 81, "list_of_orders_from_another_structure_or_filling": [{"order": "spins opposed in none of the Ce–Ce pairs at 3.47 Å, all at 3.57 Å, all at 4.98 Å, all at 5.07 Å, 1/3 at 5.26 Å and half at 6.03 Å", "energy_meV_per_magnetic_atom": -41}, {"order": "spins opposed in all of the Ce–Ce pairs at 3.47 Å, all at 3.57 Å, none at 4.98 Å, all at 5.07 Å, all at 5.26 Å and none at 6.03 Å", "energy_meV_per_magnetic_atom": -40}, {"order": "spins opposed in all of the Ce–Ce pairs at 3.47 Å, all at 3.57 Å, none at 4.98 Å, all at 5.07 Å, all at 5.26 Å and all at 6.03 Å", "energy_meV_per_magnetic_atom": -40}, {"order": "spins opposed in all of the Ce–Ce pairs at 3.47 Å, all at 3.57 Å, none at 4.98 Å, none at 5.07 Å, 1/3 at 5.26 Å and none at 6.03 Å", "energy_meV_per_magnetic_atom": -40}, {"order": "the ground state's order (spins opposed in half of the Ce–Ce pairs at 3.47 Å, none at 3.57 Å, half at 4.98 Å, none at 5.07 Å, 2/3 at 5.26 Å and half at 6.03 Å)", "energy_meV_per_magnetic_atom": -31}, {"order": "spins opposed in none of the Ce–Ce pairs at 3.47 Å, all at 3.57 Å, all at 4.98 Å, all at 5.07 Å, all at 5.26 Å and none at 6.03 Å", "energy_meV_per_magnetic_atom": -24}, {"order": "parallel spins", "energy_meV_per_magnetic_atom": 0}]}, "ground_state": {"method": "r²SCAN", "program": "dft", "energy_above_hull_meV_per_atom": 0}, "notes_on_the_results": {"notes": ["By their coarse meshes of k-points, the list's energies can be several meV off.", "The runs in the list of orders had another structure, spin state or filling of the orbitals than the ground state, so their energies don't measure the coupling of its spins.", "The crystal's structure is within 0.1 Å of space group Cmc2_1.", "The crystal's relaxation began in space group Cmcm with 32 atoms in the primitive cell, and didn't keep that symmetry.", "The magnetic order is undecided, since the lowest states are too close to rank with confidence. One of them has a net moment of 5.7 μB per formula unit, and the values are for another. Spins are opposed in all of the Ce3–Ce4 pairs at 3.47 Å and in none of the Ce1–Ce1 pairs at 3.59 Å. The pairs that O or N bridges at over 140° are Ce–O–Ce at 4.99 Å (154°), half opposed; Ce–O–Ce at 5.09 Å (174°) and 5.91 Å (180°), all parallel; and Ce–N–Ce at 5.29 Å (163 to 166°), 2/3 opposed.", "This is the lowest state found from 60 collinear starts. The list's distances and energies, per Ce, are from rougher runs with fewer k-points, on the structure to which parallel spins first relaxed. With the two compared states relaxed and with the full k-points, this state lies 0.9 meV per Ce below parallel spins. The order that is lowest in the list ends 3.9 meV per Ce above this one. The list leaves out further states, from −39 up.", "Parallel spins gain 44 meV per Ce by a distortion that changes the crystal's symmetry, to which an opposed order led, and the comparison allows for that. Much of that gain may come from another filling of the f orbitals, and not from the atoms' moves."]}}